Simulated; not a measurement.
{"reaction": "W((CH3)3CN)2(N(CH3)2)2 + Al(CH3)3 → W((CH3)3CN)2(N(CH3)2)(CH3) + Al(N(CH3)2)(CH3)2", "what": "Exchange of ligands in the gas: N(CH3)2 on W changes places with CH3 on the Al of Al(CH3)3.", "abbreviations": {"(CH3)3CN": "tert-butylimido, bound by N"}, "about": "One reaction of two uncharged molecules in the gas. The first is a precursor for atomic layer or chemical vapour deposition, a fragment of one or the product of its earlier exchanges, and the other a co-reactant, etchant, by-product or radical that it may meet. Such reactions run where doses overlap, and are only analogues of those on a surface. The reaction was listed by rule, so the same pair may react faster in another way, and its molecules may never have been made. Each is taken as a monomer, though some, such as BH3 and many of Al's, dimerise. Formulas show which atoms are joined, and no multiple bonds.", "method": {"program": "PySCF 2.15.1, in Gaussian basis sets with density fitting. Elements beyond Kr have scalar-relativistic core potentials, and lighter ones no relativity.", "search": "The learned potential OrbMol-v2 searched each molecule's shapes, conformers and spins. It sought the path from random guesses with the bonds half made, and by drawing the free molecules together, and followed each saddle down on both sides. Isomers of one complex are taken to interconvert freely.", "structures": "The lowest few forms of each molecule and the lowest path's saddles were relaxed in ωB97X-D3(BJ), in def2-TZVP with def2-SVP on C and H. So were that path's intermediates, and the reactants' complex and the deepest one where the potential binds them by over 34 kJ/mol, in one whole spin. That functional also gave the harmonic vibrations (by finite differences), the dipoles, the Mayer bond orders and the Hirshfeld charges, whose free atoms are spherical, spin-restricted Hartree–Fock ones.", "energies": "Single points on those structures in def2-TZVPD, with no counterpoise correction. ωB97M-V is the main method, and each molecule has the spin that is lowest in it. Open shells are unrestricted, and so is a singlet saddle, pair's complex or molecule with a partly filled d shell, where ωB97X-D3(BJ) finds that lower. Those states were tested for stability only in that functional, from which the others start. The d⁰ molecules of Cr, Ru and Os were tested too, unless a doubt says otherwise, but are taken as open shells only where all four functionals prefer that by 8 kJ/mol or more, since exact exchange favours it. Other singlet molecules are restricted and untested. r²SCAN has no exact exchange, and usually puts barriers too low. Spin–orbit coupling is left out, but for the levels of free O, OH and halogen atoms, which are from separate first-order PBE0 runs in our DFT code.", "thermal_terms": "Ideal gases at 1 bar, of rigid rotors with unscaled harmonic vibrations, each in one conformer. The entropy of modes under about 100 cm⁻¹ is damped by Grimme's formula. All the methods share these terms.", "rates": "Transition-state theory from the free reactants over each saddle, with Eckart's tunnelling. That is in series with their meeting, as hard spheres 5 Å across, and with the products' parting, by detailed balance with such a meeting (or for a single product, with its falling apart at kT/h). They're forward rates, in the limit of high pressure, with any complex in a steady state. An error of 10 kJ/mol changes one eightfold at 300 °C. The shared entropies' error can be tenfold too, and isn't in the spread."}, "known_errors": ["Against measurements on small molecules, ωB97M-V missed three of our five marks. Its reaction enthalpies are off by 7 kJ/mol on average (8%) in 27 cases with no transition metal, which passed, and by 20 (24%) in 14 with one, which missed. Its 16 rates of abstraction are off threefold on average, which passed. Its 12 other rates are off twentyfold, and their changes between like cases by 106%, which missed. The worst are its only two of transition metals: Ti(NMe2)4 with NH3 is ten million times too slow, for no known reason, and Fe(CO)4 with H2, which changes spin, 20,000 times too fast. Its 20 activation energies are off by 7 kJ/mol (42%), which missed. In that order CCSD(T), which lacks that Ti case, is off by 6%, 16%, elevenfold, eightfold and 21%. Four more cases have no calculated rate. Nearly all the rates are of silanes and germanes, and none is of Mo, W, Ru, Rh or Ir, nor of an exchange between centres, a silylation, an addition to an oxo or a transfer of O.", "In 47 random cases with a rate, most of them small, a separate search from other random starts gave one over ten times higher in 1 (2%), by 300,000 times, and over ten times lower in 2.", "DFT refines only the potential's lowest saddle for a stage, unless that fails. "], "molecules": {"W((CH3)3CN)2(N(CH3)2)2": {"spin": "singlet", "reacting_bonds": ["W–N 1.97 Å, order 1.06"], "charges_e": ["W +0.65"], "dipole_D": 0.29, "symmetry_number": 2}, "Al(CH3)3": {"spin": "singlet", "reacting_bonds": ["Al–C 1.96 Å, order 1.05"], "dipole_D": 0.01, "symmetry_number": 6}, "W((CH3)3CN)2(N(CH3)2)(CH3)": {"spin": "singlet", "reacting_bonds": ["W–C 2.14 Å, order 1.08"], "charges_e": ["W +0.62"], "dipole_D": 1.41, "symmetry_number": 1}, "Al(N(CH3)2)(CH3)2": {"spin": "singlet", "reacting_bonds": ["Al–N 1.78 Å, order 1.14"], "charges_e": ["Al +0.57"], "dipole_D": 0.17, "symmetry_number": 2}}, "reaction_enthalpy_at_298_K_kJ_mol": {"ωB97M-V": -21.7, "PW6B95-D3(BJ)": -18.6, "PBE0-D3(BJ)": -16.6, "r²SCAN-D4": -17.9, "range": "5.1 kJ/mol, 27% of their mean size", "signs": "agree"}, "of_which_zero_point_kJ_mol": 5.2, "reaction_entropy_at_298_K_J_mol_K": -4.1, "ωB97M-V_reaction_free_energy_at_1_bar_kJ_mol": {"100 °C": -20.9, "200 °C": -21.7, "300 °C": -22.7, "400 °C": -23.8}, "paths": [{"whole_spin": "singlet", "tries": 290, "path": "The lowest found. A lower one may exist.", "stages": [{"saddle_between": "the reactants' complex and the products' complex, by descents in DFT", "imaginary_mode_cm-1": "58i", "enthalpy_over_the_free_reactants_at_298_K_kJ_mol": {"ωB97M-V": -31.4, "PW6B95-D3(BJ)": -33.9, "PBE0-D3(BJ)": -25.2, "r²SCAN-D4": -22.3, "range": "11.6 kJ/mol, 41% of their mean size", "signs": "agree"}, "of_which_zero_point_kJ_mol": 10.2, "entropy_at_298_K_J_mol_K": -220.4, "parting": ["W–N 3.34 Å, order 0.07", "Al–C 2.68 Å, order 0.18"], "forming": ["W–C 2.18 Å, order 0.97", "Al–N 1.80 Å, order 1.00"], "charge_on_the_first_reactants_atoms_e": -0.02, "structure_Å": "W 0.00 0.00 0.00; C 1.68 -3.04 -1.39; H 1.63 -2.26 -2.16; H 2.49 -3.75 -1.65; H 0.73 -3.58 -1.38; C 1.94 -2.41 -0.01; C 3.27 -1.63 -0.02; H 3.44 -1.16 0.96; H 3.23 -0.84 -0.78; H 4.12 -2.29 -0.25; C 1.99 -3.50 1.07; H 2.13 -3.05 2.06; H 1.05 -4.07 1.09; H 2.82 -4.20 0.88; N 0.87 -1.49 0.30; C 2.55 2.27 -1.81; H 3.14 2.78 -2.59; H 2.17 3.02 -1.11; H 3.21 1.59 -1.26; C 1.38 1.49 -2.44; C 1.92 0.43 -3.42; H 2.44 0.91 -4.26; H 1.09 -0.17 -3.82; H 2.62 -0.25 -2.91; C 0.43 2.45 -3.16; H 0.95 2.97 -3.98; H -0.42 1.89 -3.59; H 0.04 3.20 -2.46; N 0.65 0.85 -1.38; C -0.27 2.57 1.31; H 0.58 3.26 1.18; H -0.90 2.63 0.41; H -0.88 2.92 2.17; N 0.18 1.20 1.53; C 1.05 1.08 2.68; H 1.42 0.05 2.77; H 1.92 1.75 2.59; H 0.52 1.34 3.62; C -2.48 -0.20 3.04; H -1.69 0.55 3.25; H -2.95 -0.46 4.01; H -3.25 0.30 2.43; N -1.95 -1.35 2.35; C -0.92 -2.04 3.12; H -1.31 -2.40 4.10; H -0.06 -1.38 3.33; H -0.54 -2.90 2.56; Al -2.88 -2.21 1.07; C -2.01 -0.42 -0.73; H -2.20 0.08 -1.69; H -2.77 -0.05 -0.03; H -2.16 -1.50 -0.95; C -4.77 -1.77 0.80; H -5.40 -2.44 1.41; H -5.07 -1.92 -0.25; H -5.03 -0.74 1.07; C -2.11 -3.86 0.36; H -2.16 -4.68 1.10; H -2.64 -4.22 -0.54; H -1.05 -3.72 0.10"}], "lowest_complexes_found": [{"what": "the products' complex", "enthalpy_over_the_free_reactants_at_298_K_kJ_mol": {"ωB97M-V": -172.0, "PW6B95-D3(BJ)": -167.8, "PBE0-D3(BJ)": -160.7, "r²SCAN-D4": -156.6, "range": "15.4 kJ/mol, 9% of their mean size", "signs": "agree"}, "entropy_at_298_K_J_mol_K": -248.8, "parting": ["W–N 2.29 Å, order 0.45", "Al–C 4.56 Å, order 0.00"], "forming": ["W–C 2.17 Å, order 1.10", "Al–N 1.93 Å, order 0.62"], "other_bonds_between_the_two": ["N–Al 1.94 Å, order 0.60"], "charge_on_the_first_reactants_atoms_e": 0.19}, {"what": "the reactants' complex", "enthalpy_over_the_free_reactants_at_298_K_kJ_mol": {"ωB97M-V": -102.5, "PW6B95-D3(BJ)": -102.8, "PBE0-D3(BJ)": -96.7, "r²SCAN-D4": -97.3, "range": "6.1 kJ/mol, 6% of their mean size", "signs": "agree"}, "entropy_at_298_K_J_mol_K": -222.2, "parting": ["W–N 2.08 Å, order 0.69", "Al–C 1.98 Å, order 1.01"], "forming": ["W–C 3.62 Å, order 0.09", "Al–N 2.04 Å, order 0.46"], "charge_on_the_first_reactants_atoms_e": 0.36}]}], "rates": {"°C": [100, 200, 300, 400], "log10_rate_constant_cm3_per_molecule_and_s": {"ωB97M-V": [-13.4, -14.1, -14.5, -14.7], "PW6B95-D3(BJ)": [-13.1, -13.8, -14.2, -14.5], "PBE0-D3(BJ)": [-14.3, -14.8, -15.0, -15.2], "r²SCAN-D4": [-14.7, -15.1, -15.3, -15.4], "range": [1.6, 1.3, 1.1, 0.9]}, "ωB97M-V_log10_chance_per_collision": [-3.9, -4.6, -5.0, -5.3], "ωB97M-V_limited_at_300_°C_by": "a saddle", "ωB97M-V_tunnelling_factor_at_the_highest_saddle": [1.0, 1.0, 1.0, 1.0]}, "doubts": ["Some of these results are doubtful; see the notes after them."], "notes_on_the_results": {"doubts": ["Its highest saddle lies below the free reactants in electronic energy, where transition-state theory overstates the rate. No barrier was sought on the way into the complex before it."]}, "run_times": ["search over shapes, conformers and spins, with the learned potential OrbMol-v2, 2 runs (42 to 47 atoms): 125 to 465 s each on 16 vCPUs (AMD EPYC, Intel Xeon).", "ωB97X-D3(BJ) relaxations and vibrations, and single points in four functionals, in PySCF (47 atoms): 10,201 s on 32 vCPUs (AMD EPYC).", "search over shapes, conformers and spins, with the learned potential OrbMol-v2, 2 runs (13 to 18 atoms): 26 to 38 s each on 4 vCPUs (AMD EPYC).", "ωB97X-D3(BJ) relaxations and vibrations, and single points in four functionals, in PySCF (13 atoms): 320 s on 4 vCPUs (AMD EPYC).", "ωB97X-D3(BJ) relaxations and vibrations, and single points in four functionals, in PySCF (42 atoms): 9,649 s on 16 vCPUs (AMD EPYC).", "ωB97X-D3(BJ) relaxations and vibrations, and single points in four functionals, in PySCF (18 atoms): 494 s on 8 vCPUs (Intel Xeon).", "search for a reaction's path, with the learned potential OrbMol-v2 (60 atoms): 7,916 s on 16 vCPUs (AMD EPYC).", "a saddle search in PySCF, with no result as it passed its time limit: 60,004 s on 32 vCPUs (AMD EPYC).", "ωB97X-D3(BJ) saddle search and vibrations, and single points in four functionals, in PySCF (60 atoms): 54,173 s on 60 vCPUs (AMD EPYC).", "ωB97X-D3(BJ) relaxation of a complex, its vibrations, and single points in four functionals, in PySCF, 2 runs (60 atoms): 49,561 to 57,249 s each on 32 vCPUs (AMD EPYC).", "search for a reaction's path, with the learned potential OrbMol-v2 (60 atoms): 9,720 s on 32 vCPUs (AMD EPYC)."]}